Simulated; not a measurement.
{"formula": "Sr3In2(PO4)4", "space_group": "P2_1/c", "property": "orbital make-up of the electronic states", "method": {"name": "r²SCAN, with Löwdin's projections of the states", "program": "our DFT code", "known_error": "In our tests on 61 crystals, our DFT code and VASP agreed within 0.05 eV on a centre and 1 point on a share nine times in ten, but another choice of orbitals often changes a share by 10 to 60% of itself, and typically moves a centre by 0.1 eV, or by 0.3 for an early metal's d and 0.7 for a metal's p."}, "notes": ["Our DFT code projects the states on free atoms' orbitals, made orthogonal by Löwdin's method, and our own script averages over energy, so counts and shares are approximate.", "A shell's centre is the mean energy of the middle 80% of its filled states, over all its element's atoms, and its marks are the means around their 10% and 90% points. Its count includes its share of the bonds, so a formally empty shell has one too.", "What a shell has below the lowest energy that is counted, as in the 2s bands of N, O and F, is left out, so its count can be short.", "Energies are from the valence-band top, and states are counted down to −12 eV, or −17 for In 5s. A shell may have gaps between its marks, so its centre is a mean and needn't be a level. Weight in a distant band can pull a mark far out, and the centre too.", "The shares of the highest filled and the lowest empty state are means over any states that are degenerate with them. Those within 0.3 eV can differ, since a flatter band nearby can outweigh that state.", "The empty d shell of Sr is projected on for the shares, and not for the counts.", "The d shell of Sr is wide enough to take in part of the neighbours' states, so its weight in the filled states can be too high.", "These states are calculated without spin–orbit coupling, which would split In 5p.", "The remaining notes are on the crystal's structure and ground state.", "The gap in r²SCAN is typically 20 to 30% too narrow, by our tests."], "caution": "Some of these results are doubtful; see the notes after them.", "values": {"filled_shells": {"In 5s": {"electrons_per_atom": 0.5, "centre_eV": -6.16, "lower_mark_eV": -8.1, "upper_mark_eV": -2.7}, "In 5p": {"electrons_per_atom": 0.7, "centre_eV": -4.55, "lower_mark_eV": -7.3, "upper_mark_eV": -2.0}, "P 3p": {"electrons_per_atom": 1.0, "centre_eV": -4.64, "lower_mark_eV": -5.7, "upper_mark_eV": -2.6}, "O 2p": {"electrons_per_atom": 5.0, "centre_eV": -2.41, "lower_mark_eV": -5.7, "upper_mark_eV": -0.3}}, "shares_within_0.3_eV_of_the_valence_band_top_percent": {"O 2p": 97, "Sr 4d": 1, "the rest": 2}, "shares_within_0.3_eV_of_the_conduction_band_bottom_percent": {"In 5s": 31, "O 2p": 8, "Sr 4d": 4, "In 5p": 2, "P 3p": 1, "the rest": 55}, "shares_of_the_highest_filled_state_percent": {"O 2p": 98, "the rest": 2}, "shares_of_the_lowest_empty_state_percent": {"In 5s": 29, "O 2p": 5, "Sr 4d": 3, "In 5p": 1, "P 3p": 1, "the rest": 60}}, "structure": {"cell": {"a": 8.721, "b": 9.716, "c": 8.89, "beta": 116.03}, "sites": [["Sr", "2a", 0, 0, 0], ["Sr", "4e", 0.2493, 0.158, 0.4483], ["In", "4e", 0.265, 0.6359, 0.27], ["P", "4e", 0.0321, 0.6333, 0.8499], ["P", "4e", 0.4098, 0.5784, 0.6954], ["O", "4e", 0.0408, 0.5087, 0.2303], ["O", "4e", 0.0749, 0.704, 0.7163], ["O", "4e", 0.0972, 0.2236, 0.6251], ["O", "4e", 0.1932, 0.5979, 0.0098], ["O", "4e", 0.2833, 0.6204, 0.5166], ["O", "4e", 0.3257, 0.0377, 0.2474], ["O", "4e", 0.4155, 0.0407, 0.7963], ["O", "4e", 0.4485, 0.7048, 0.816]], "relaxed_in": "r²SCAN", "starting_structure": "a guess, made by putting other elements into another crystal's structure, and relaxing or resizing it with learned potentials"}, "ground_state": {"method": "r²SCAN", "program": "our DFT code", "energy_above_hull_meV_per_atom": 0, "magnetic_order": "none"}, "notes_on_the_results": {"notes": ["The rest of the states lies in shells that aren't named, such as most elements' outer s, or in no orbital, as between the atoms. At the conduction-band bottom it is so large that the named shells are a poor description. Most metals' empty p shells aren't projected on, so their neighbours' counts and shares take in part of that weight."]}, "run_times": {"this_property": ["Our DFT code, r²SCAN single point with density of states, 2 runs (50 atoms, 48 k-points, 294-point k-mesh for the density of states): 2.2 to 2.8 min each on 16 vCPUs (AMD EPYC).", "Of these, the runs added for the analysis of the shells (methods run: r²SCAN) used 45 vCPU-minutes.", "Of these, the runs added for the analysis of the band edges (methods run: r²SCAN) used 35 vCPU-minutes.", "A calculation may also rest on runs that weren't added for it."]}}